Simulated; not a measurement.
{"formula": "Zr4VRu5", "space_group": "P4/mmm", "property": "plasma frequency and Fermi velocity", "method": {"name": "r²SCAN", "program": "The DFT code and BoltzTraP2 26.3.1", "known_error": "In our tests on 28 metals, its plasma frequencies missed the measured ones by 13% in the median and were mostly too high, most of all in the magnets Fe and FeSn, at 1.7 and 2.6 times the measured."}, "notes": ["BoltzTraP2 interpolated the bands from 15086 irreducible k-points. The sums over the Fermi surface are at 300 K, without spin–orbit coupling. The plasma frequency is Drude's, unscreened. All electrons are taken to have one mean free path λ, which isn't calculated. Correlations that make electrons heavier are left out.", "These are the figures of the magnetic order that is given, and can change much with that order.", "The remaining notes are on the crystal's structure and ground state.", "r²SCAN can give a metal moments that are too large, or that the real one lacks, and can choose the wrong order."], "values": {"plasma_frequency_eV": 3.21, "rms_fermi_velocity_1e5_m_per_s": 4.29, "resistivity_times_mean_free_path_1e-16_ohm_m2": 23.5, "lowest_plasma_frequency_eV": 3.09, "highest_plasma_frequency_eV": 3.27, "resistivity_times_mean_free_path_along_best_axis_1e-16_ohm_m2": 22.6, "resistivity_times_mean_free_path_along_worst_axis_1e-16_ohm_m2": 25.5}, "structure": {"cell": {"a": 3.223, "c": 15.943}, "sites": [["Zr", "2g", 0, 0, 0.1906], ["Zr", "2g", 0, 0, 0.3969], ["V", "1a", 0, 0, 0], ["Ru", "1d", 0.5, 0.5, 0.5], ["Ru", "2h", 0.5, 0.5, 0.0888], ["Ru", "2h", 0.5, 0.5, 0.2943]], "relaxed_in": "r²SCAN", "starting_structure": "a guess, made by putting other elements into a known structure and scaling its cell"}, "ground_state": {"method": "r²SCAN", "program": "dft", "energy_above_hull_meV_per_atom": 53, "magnetic_order": "antiferromagnetic"}, "notes_on_the_results": {"notes": ["The plasma frequency is 3.27 eV in the ab plane and 3.09 along c, with a root mean square of 3.21. On their own k-mesh, these sums have 0.35 states per eV and atom at the Fermi level.", "The resistivity times λ is 22.6 × 10⁻¹⁶ Ω m² in the ab plane and 25.5 along c, with a harmonic mean of 23.5."]}, "run_times": {"this_property": ["r²SCAN single point with band energies, 91 runs (20 atoms, 256 k-points, spin-polarised): from 64 s (bands at 160 k-points) to 5.6 min (bands at 315 k-points) on 16 vCPUs, summing to 4.8 h.", "BoltzTraP2, band interpolation and Boltzmann transport, 5 runs (20 atoms): from 5 s (32 bands, 51 irreducible k-points) to 33 s (34 bands, 1,913 irreducible k-points) on 4 vCPUs (AMD EPYC), summing to 64 s.", "BoltzTraP2, band interpolation and Boltzmann transport, 2 runs (20 atoms, 34 bands): 2.1 min (5,373 irreducible k-points) and 17 min (15,086 irreducible k-points) on 32 vCPUs (AMD EPYC).", "Together these used 86 vCPU-hours."]}}